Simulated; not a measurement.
{"formula": "Ba2Ni4Ga3Sn", "space_group": "P-4m2", "property": "Bader charges", "method": {"name": "r²SCAN, with Bader's analysis of the density", "program": "our DFT code", "known_error": "In our tests on over 100 crystals, our DFT code's and VASP's mean charges of an element differed by 0.01 e in the median, and by about 0.3 e at most, in perchlorates, where our DFT code's match a calculation with all the electrons."}, "notes": ["Sites are numbered by element in the order of the structure's list, and are given only where an element's atoms differ by 0.05 e or more.", "A Bader charge is not an oxidation state: in a salt it's usually smaller, and in an alloy it also counts how the atoms share the space.", "Our own script averages the atoms' charges, and gives any maximum of the density on a bond between two like atoms of a non-metal or metalloid to those atoms.", "Electrons between the atoms, as in an electride, count as an atom's unless the density has a maximum there.", "The values leave out spin–orbit coupling."], "structure": {"cell": {"a": 4.377, "c": 10.37}, "sites": [["Ba", "2g", 0, 0.5, 0.2375], ["Ni", "1a", 0, 0, 0], ["Ni", "1b", 0.5, 0.5, 0], ["Ni", "2g", 0, 0.5, 0.6299], ["Ga", "1c", 0.5, 0.5, 0.5], ["Ga", "2g", 0, 0.5, 0.8961], ["Sn", "1d", 0, 0, 0.5]], "relaxed_in": "r²SCAN", "starting_structure": "a guess, made by putting other elements into a known structure and scaling its cell"}, "values": {"mean_charges_e": {"Ba": 1.2, "Ni": -0.52, "Ga": -0.11, "Sn": -0.01}, "charges_of_unlike_sites_e": {"Ni1": -0.44, "Ni2": -0.44, "Ni3": -0.6, "Ga1": -0.01, "Ga2": -0.16}, "mean_basin_volumes_Å3": {"Ba": 24.5, "Ni": 17.6, "Ga": 18.8, "Sn": 22.9}}, "ground_state": {"method": "r²SCAN", "program": "our DFT code", "energy_above_hull_meV_per_atom": 205, "magnetic_order": "none"}, "run_times": {"this_property": ["Our DFT code, r²SCAN single point with Bader charges (10 atoms, 432 k-points): 53 s on 4 vCPUs (AMD EPYC)."]}}